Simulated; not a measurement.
{"formula": "Li3Cm(BO3)2", "space_group": "P2_1/c", "property": "Bader charges", "method": {"name": "r²SCAN, with Bader's analysis of the density", "program": "our DFT code", "known_error": "In our tests on over 100 crystals, our DFT code's and VASP's mean charges of an element differed by 0.01 e in the median, and by about 0.3 e at most, in perchlorates, where our DFT code's match a calculation with all the electrons."}, "notes": ["Sites are numbered by element in the order of the structure's list, and are given only where an element's atoms differ by 0.05 e or more.", "A Bader charge is not an oxidation state: in a salt it's usually smaller, and in an alloy it also counts how the atoms share the space.", "Our own script averages the atoms' charges, and gives any maximum of the density on a bond between two like atoms of a non-metal or metalloid to those atoms.", "The values leave out spin–orbit coupling.", "The remaining notes are on the crystal's structure and ground state.", "Nearly all the compounds of Cm from which the hull is built are copies of like elements' compounds, so a missing competing phase is likelier than usual.", "The gap in r²SCAN is typically 20 to 30% too narrow, by our tests.", "With spin–orbit coupling a gap in r²SCAN is usually too narrow, so it needn't be nearer the real one than the gap without.", "r²SCAN can choose the wrong magnetic order, or give one to a crystal that really has none."], "caution": "The crystal's structure or ground state is in some doubt; see the notes after the results.", "structure": {"cell": {"a": 8.874, "b": 6.412, "c": 10.166, "beta": 117.35}, "sites": [["Li", "4e", 0.1075, 0.2418, 0.4764], ["Li", "4e", 0.2017, 0.5621, 0.166], ["Li", "4e", 0.3375, 0.7208, 0.5438], ["Cm", "4e", 0.3157, 0.0274, 0.2982], ["B", "4e", 0.042, 0.665, 0.8271], ["B", "4e", 0.4507, 0.1687, 0.1054], ["O", "4e", 0.0849, 0.7144, 0.7156], ["O", "4e", 0.1134, 0.209, 0.6808], ["O", "4e", 0.1659, 0.5624, 0.9507], ["O", "4e", 0.2994, 0.0665, 0.0583], ["O", "4e", 0.4371, 0.6776, 0.2446], ["O", "4e", 0.4924, 0.2219, 0.5107]], "relaxed_in": "r²SCAN", "starting_structure": "a guess, made by putting other elements into another crystal's structure, with its cell estimated from like compounds, by learned potentials and a fit to DFT's volumes"}, "values": {"mean_charges_e": {"Li": 0.9, "Cm": 2.16, "B": 2.4, "O": -1.61}, "charges_of_unlike_sites_e": {"O1": -1.61, "O2": -1.62, "O3": -1.64, "O4": -1.61, "O5": -1.61, "O6": -1.57}, "mean_basin_volumes_Å3": {"Li": 3.1, "Cm": 16.8, "B": 1.6, "O": 16.5}}, "ground_state": {"method": "r²SCAN", "program": "our DFT code", "energy_above_hull_meV_per_atom": 0, "magnetic_order": "antiferromagnetic"}, "notes_on_the_results": {"notes": ["The remaining notes are on the crystal's structure and ground state.", "The ground state's band edges weren't searched for again with spin–orbit coupling, so its gap with that may be too wide."]}, "run_times": {"this_property": ["Our DFT code, r²SCAN single point with Bader charges (48 atoms, 72 k-points, spin-polarised): 2.7 min on 16 vCPUs (Intel Xeon)."]}}